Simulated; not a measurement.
{"title": "Cl dissolved in IrSi, between its sites and at its vacancies", "series": ["Cl in silicides, at vacancies", "Cl in silicides, between the sites", "Light impurities in IrSi, at Ir vacancies", "Light impurities in IrSi, at Si vacancies", "Light impurities in IrSi, between the sites"], "method": "Plane-wave PAW DFT in VASP 6.6.1, in a neutral periodic cell of the ideal crystal, of fixed size, with no spin–orbit coupling. The supercells have no spin, though PBEsol tested the guest's main structures for a moment. The learned potentials PET-OMat-S 1.0 and PET-MAD-S 1.6 proposed structures and shaped the optimiser's steps, and give none of the values. r²SCAN relaxed them with quicker settings: a coarse 2×2×2 k-mesh, a smearing of 0.2 eV, a cutoff of 400 eV, and softer PAW datasets, some with fewer semicore shells. Those also gave the guest's force constants, by central differences with the host held still. Its final energies are single points at 500 eV, with the recommended or harder datasets, on a 5×5×5 mesh in the coarse mesh's density (Harris's energy), extrapolated from a smearing of 0.1 eV to none. For those each structure was given any symmetry that it had within 0.1 Å, and stretched to those datasets' lattice, which was relaxed at 800 eV. r²SCAN+rVV10, PBEsol and RPBE gave single points at those structures on the coarse mesh, stretched to each one's own lattice (for r²SCAN+rVV10 only to first order, by the pressure), and take r²SCAN's correction for the mesh and its force constants. Each relaxed its own gases and elements.", "search": "Each potential relaxed the guest from starts all over the crystal and within 2.8 Å of each vacancy, and shook the lowest forms. Forms with a neighbour of another element in the vacancy, and the guest at that neighbour's site, were also sought. r²SCAN screened the unlike low ones by single points, and relaxed the likeliest. A lower form can be missed, and the guest meets no other defect or guest. Twenty random cases were searched again, harder and from another seed but with the same potentials. They gave no lower interstitial, and one trap that was 0.04 eV lower. ", "definitions": "A solution energy is that of putting one guest atom in the crystal, in the lowest form found, and is positive where that costs energy. It's static unless it has the zero-point energies, of the guest and the gas alone. At a vacancy the guest may take the empty site or lie beside it, and the removed atom joins its own pure element (face-centred cubic Ir; diamond-cubic Si), so those energies are lower in a crystal that is poor in that element, and the sites are not for one equilibrium. A binding energy is that gained when an interstitial guest meets a vacancy that is already there. A solubility is the guests per host atom in equilibrium with 1 bar of each named gas, for an ideal gas and guests that don't meet. Above about −2 it only says how far the guest's activity must fall for the solution to be dilute, and any compound that the guest forms with the host would cap it. Values at a temperature count the guest's own harmonic vibrations and its equivalent places, but not the host's vibrations, expansion, melting or changes of phase, which can be worth a decade or two. A relaxation volume is the defect's swelling of the crystal at a fixed shape: the rise in the cell's pressure times its volume, over the bulk modulus for an even scaling of the perfect crystal. A free crystal's can differ much where the crystal is anisotropic or its atoms shift under pressure, and a small one even in sign. The strain energy is roughly what the even swelling would release, and hasn't been taken off.", "known_errors": "We found no sound measurement for this sort of guest and host, so these values are unchecked. In tests, a still finer mesh moved solution and binding energies by up to 0.07 eV (6%) in eight cases, harder datasets at 600 eV by up to 0.04 eV (1%) in six, and a self-consistent density moved five solution energies by up to 0.03 eV (1%). Seventeen metals' vacancies were within 3% of a second program's. The fine mesh's own correction can be 0.6 eV (20 to 60%), so the other methods, which borrow it, aren't wholly independent. The cell's size wasn't tested. Relaxation volumes come from the coarse mesh, and were up to 12% off for five interstitials, and probably about 20% for copper's vacancy, though one doubtful test gave 50%.", "doubts": ["Some of these results are doubtful; see the notes after them."], "host": {"name": "IrSi", "structure": "MnP type", "space_group": "Pnma (62)", "r²SCAN lattice constants, Å": [5.548, 3.262, 6.273], "r²SCAN bulk modulus, under a uniform stretch with no relaxation, GPa": 263, "supercell": "96 sites, about 12 Å or more from their images", "formation energy, eV per atom": {"r²SCAN": -0.74, "r²SCAN+rVV10": -0.74, "PBEsol": -0.74, "RPBE": -0.68}, "r²SCAN mean Bader charges, e": {"Ir": -1.24, "Si": 1.24}}, "forms": {"as an interstitial": {"solution energy, eV": {"from Cl₂ gas": {"static": {"r²SCAN": 4.76, "r²SCAN+rVV10": 4.7, "PBEsol": 4.58, "RPBE": 4.93}, "with zero-point energies": {"r²SCAN": 4.81, "r²SCAN+rVV10": 4.75, "PBEsol": 4.62, "RPBE": 4.97}}, "from HCl, leaving H₂": {"static": {"r²SCAN": 5.74, "r²SCAN+rVV10": 5.67, "PBEsol": 5.52, "RPBE": 5.84}, "with zero-point energies": {"r²SCAN": 5.76, "r²SCAN+rVV10": 5.69, "PBEsol": 5.53, "RPBE": 5.85}}}, "agreement": "r²SCAN, r²SCAN+rVV10, PBEsol and RPBE put the static solution energy from Cl₂ gas from 4.58 to 4.93 eV, a spread of 7% of r²SCAN's value.", "log₁₀ of the solubility in this form": {"under Cl₂": {"100 °C": {"r²SCAN": -70.1, "r²SCAN+rVV10": -69.2, "PBEsol": -67.1, "RPBE": -71.8}, "400 °C": {"r²SCAN": -41.1, "r²SCAN+rVV10": -40.5, "PBEsol": -39.3, "RPBE": -41.8}, "800 °C": {"r²SCAN": -27.5, "r²SCAN+rVV10": -27.1, "PBEsol": -26.3, "RPBE": -27.9}}, "under HCl and H₂": {"100 °C": {"r²SCAN": -83.4, "r²SCAN+rVV10": -82.4, "PBEsol": -79.9, "RPBE": -84.2}, "400 °C": {"r²SCAN": -48.7, "r²SCAN+rVV10": -48.0, "PBEsol": -46.6, "RPBE": -48.9}, "800 °C": {"r²SCAN": -32.4, "r²SCAN+rVV10": -31.9, "PBEsol": -31.0, "RPBE": -32.5}}}, "r²SCAN's lowest form": {"form": "The guest lies 1.25 Å from the nearest site, which is one of Si. Site with no atom of its own within 0.7 Å: Si (1.2 Å from the guest). An atom of Si (2.1 Å from the guest) lies off the sites, or shares one.", "guest's nearest atoms' distances, Å": {"Si": [2.11], "Ir": [2.26, 2.26, 2.27]}, "guest's Bader charge, e": -0.64, "guest's Bader volume, Å³": 14.2, "quanta of the guest's vibrations, meV": [43, 47, 47], "relaxation volume, Å³": 22.5, "strain energy of the fixed cell, eV": 0.3, "atoms around the guest (x y z from it, Å)": "Si 2.10 0.00 0.17; Ir -0.53 2.02 0.89; Ir -0.53 -2.02 0.89; Ir -0.50 0.00 -2.21; Si -1.59 0.00 2.30; Si -2.36 1.74 -0.89; Si -2.36 -1.74 -0.89; Ir 2.32 0.00 -2.24; Ir 2.29 1.90 1.42; Ir 2.29 -1.90 1.42"}, "other low forms": [{"static energy over that form, eV": {"r²SCAN": 0.12, "r²SCAN+rVV10": 0.07, "PBEsol": -0.11, "RPBE": 0.01}, "in r²SCAN": {"form": "The guest lies 0.74 Å from the nearest site, which is one of Si. Site with no atom of its own within 0.7 Å: Si (0.7 Å from the guest). An atom of Si (2.2 Å from the guest) lies off the sites, or shares one.", "guest's nearest atoms' distances, Å": {"Si": [2.21, 2.67], "Ir": [2.24, 2.3, 2.7]}, "guest's Bader charge, e": -0.62, "guest's Bader volume, Å³": 14.6, "quanta of the guest's vibrations, meV": [26, 36, 52], "relaxation volume, Å³": 18.9, "strain energy of the fixed cell, eV": 0.22, "atoms around the guest (x y z from it, Å)": "Si 0.16 0.36 2.18; Ir -1.66 0.50 -1.42; Ir 1.20 0.61 -1.86; Si 2.29 -1.35 -0.18; Ir -1.52 -1.49 1.66; Si -0.61 -1.34 -2.61; Si 2.24 2.03 -0.13; Ir 1.27 -1.65 2.21; Si 0.20 -3.00 0.57; Ir -1.51 2.14 1.65; Ir 1.29 2.32 2.13; Si -0.57 2.14 -2.70"}}]}, "at the Ir vacancy": {"lone vacancy's formation energy, eV": {"r²SCAN": 1.85, "r²SCAN+rVV10": 1.92, "PBEsol": 1.81, "RPBE": 1.68}, "solution energy, with the making of the vacancy, eV": {"from Cl₂ gas": {"static": {"r²SCAN": 3.27, "r²SCAN+rVV10": 3.18, "PBEsol": 3.07, "RPBE": 3.4}, "with zero-point energies": {"r²SCAN": 3.31, "r²SCAN+rVV10": 3.21, "PBEsol": 3.11, "RPBE": 3.44}}, "from HCl, leaving H₂": {"static": {"r²SCAN": 4.25, "r²SCAN+rVV10": 4.14, "PBEsol": 4.01, "RPBE": 4.31}, "with zero-point energies": {"r²SCAN": 4.25, "r²SCAN+rVV10": 4.15, "PBEsol": 4.01, "RPBE": 4.32}}}, "binding energy, eV": {"static": {"r²SCAN": 3.34, "r²SCAN+rVV10": 3.44, "PBEsol": 3.32, "RPBE": 3.21}, "with zero-point energies": {"r²SCAN": 3.36, "r²SCAN+rVV10": 3.46, "PBEsol": 3.32, "RPBE": 3.22}}, "agreement": "r²SCAN, r²SCAN+rVV10, PBEsol and RPBE put the static binding energy from 3.21 to 3.44 eV, a spread of 7% of r²SCAN's value.", "log₁₀ of the vacancies per host atom that would trap half of the guests": {"100 °C": {"r²SCAN": -45.8, "r²SCAN+rVV10": -47.0, "PBEsol": -44.9, "RPBE": -43.4}, "400 °C": {"r²SCAN": -25.5, "r²SCAN+rVV10": -26.1, "PBEsol": -24.9, "RPBE": -24.0}, "800 °C": {"r²SCAN": -16.0, "r²SCAN+rVV10": -16.4, "PBEsol": -15.6, "RPBE": -15.1}}, "in r²SCAN": {"form": "The guest lies 0.74 Å from the nearest site, which is one of Ir. Site with no atom of its own within 0.7 Å: Ir (0.7 Å from the guest).", "guest's nearest atoms' distances, Å": {"Si": [2.25, 2.25, 2.75, 2.86], "Ir": [2.34]}, "guest's Bader charge, e": -0.81, "guest's Bader volume, Å³": 17.0, "quanta of the guest's vibrations, meV": [32, 33, 40], "relaxation volume, Å³": 9.8, "strain energy of the fixed cell, eV": 0.06, "atoms around the guest (x y z from it, Å)": "Si -0.47 1.92 1.08; Si -0.47 -1.92 1.08; Ir -2.33 0.00 -0.12; Si 1.83 0.00 2.05; Si -1.41 0.00 -2.48; Si 2.27 1.63 -1.35; Si 2.27 -1.63 -1.35; Ir 3.27 0.00 0.11; Ir 0.56 -3.34 -0.49; Ir 0.56 3.34 -0.49; Ir 0.50 1.64 -3.04; Ir 0.50 -1.64 -3.04"}}, "at the Si vacancy": {"lone vacancy's formation energy, eV": {"r²SCAN": 3.52, "r²SCAN+rVV10": 3.64, "PBEsol": 3.63, "RPBE": 3.22}, "solution energy, with the making of the vacancy, eV": {"from Cl₂ gas": {"static": {"r²SCAN": 3.74, "r²SCAN+rVV10": 3.64, "PBEsol": 3.75, "RPBE": 3.96}, "with zero-point energies": {"r²SCAN": 3.76, "r²SCAN+rVV10": 3.66, "PBEsol": 3.77, "RPBE": 3.98}}, "from HCl, leaving H₂": {"static": {"r²SCAN": 4.71, "r²SCAN+rVV10": 4.61, "PBEsol": 4.69, "RPBE": 4.87}, "with zero-point energies": {"r²SCAN": 4.7, "r²SCAN+rVV10": 4.6, "PBEsol": 4.68, "RPBE": 4.86}}}, "binding energy, eV": {"static": {"r²SCAN": 4.54, "r²SCAN+rVV10": 4.7, "PBEsol": 4.46, "RPBE": 4.19}, "with zero-point energies": {"r²SCAN": 4.57, "r²SCAN+rVV10": 4.73, "PBEsol": 4.48, "RPBE": 4.22}}, "agreement": "r²SCAN, r²SCAN+rVV10, PBEsol and RPBE put the static binding energy from 4.19 to 4.70 eV, a spread of 11% of r²SCAN's value.", "log₁₀ of the vacancies per host atom that would trap half of the guests": {"100 °C": {"r²SCAN": -62.4, "r²SCAN+rVV10": -64.5, "PBEsol": -60.7, "RPBE": -57.1}, "400 °C": {"r²SCAN": -34.9, "r²SCAN+rVV10": -36.0, "PBEsol": -33.9, "RPBE": -31.8}, "800 °C": {"r²SCAN": -22.1, "r²SCAN+rVV10": -22.7, "PBEsol": -21.4, "RPBE": -20.1}}, "in r²SCAN": {"form": "The guest is on a site of Si, 0.17 Å from its centre.", "guest's nearest atoms' distances, Å": {"Ir": [2.42, 2.6, 2.6, 2.63, 2.72, 2.72], "Si": [2.92, 2.92]}, "guest's Bader charge, e": -0.4, "guest's Bader volume, Å³": 15.1, "quanta of the guest's vibrations, meV": [23, 26, 26], "relaxation volume, Å³": 6.0, "strain energy of the fixed cell, eV": 0.02, "atoms around the guest (x y z from it, Å)": "Ir 1.62 0.00 -1.80; Ir 1.58 -1.83 0.95; Ir 1.58 1.83 0.95; Ir -1.20 0.00 -2.34; Ir -1.26 1.84 1.57; Ir -1.26 -1.84 1.57; Si -2.26 -1.66 -0.80; Si -2.26 1.66 -0.80; Si -0.17 -3.30 -0.03; Si -0.17 3.30 -0.03; Si 2.53 0.00 2.28"}}}, "notes_on_the_results": {"doubts": ["The fixed cell holds 0.30 eV of strain with the lowest interstitial, and in a larger one its energy would probably be lower by half of that or more."]}, "run_times": ["a perfect crystal, relaxed in r²SCAN in VASP, 4 runs (1 to 8 atoms): 74 to 867 s each on 32 vCPUs (AMD EPYC, Intel Xeon).", "a perfect crystal, relaxed in PBEsol in VASP, 3 runs (1 to 8 atoms): 35 to 683 s each on 32 vCPUs (AMD EPYC).", "a perfect crystal, relaxed in RPBE in VASP, 3 runs (1 to 8 atoms): 33 to 605 s each on 32 vCPUs (AMD EPYC, Intel Xeon).", "a perfect crystal, relaxed in r²SCAN+rVV10 in VASP, 3 runs (1 to 8 atoms): 77 to 1,125 s each on 32 vCPUs (AMD EPYC).", "a reference gas, relaxed in r²SCAN in VASP, with its vibrations, 3 runs (2 atoms): 197 to 272 s each on 16 vCPUs (AMD EPYC).", "a reference gas, relaxed in PBEsol in VASP, with its vibrations, 3 runs (2 atoms): 118 to 195 s each on 16 vCPUs (AMD EPYC).", "a reference gas, relaxed in RPBE in VASP, with its vibrations, 3 runs (2 atoms): 90 to 118 s each on 16 vCPUs (AMD EPYC).", "a reference gas, relaxed in r²SCAN+rVV10 in VASP, with its vibrations, 3 runs (2 atoms): 550 to 918 s each on 16 vCPUs (AMD EPYC).", "single points in r²SCAN and r²SCAN+rVV10 in VASP, with Bader charges by critic2, and r²SCAN's levels on the fine mesh, 13 runs (95 to 97 atoms): 1,524 to 7,058 s each on 32 vCPUs (AMD EPYC, Intel Xeon).", "a PBEsol single point in VASP, on the coarse mesh, 13 runs (95 to 97 atoms): 315 to 560 s each on 16 vCPUs (AMD EPYC, Intel Xeon).", "a RPBE single point in VASP, on the coarse mesh, 13 runs (95 to 97 atoms): 350 to 744 s each on 16 vCPUs (AMD EPYC, Intel Xeon).", "a search for forms and paths with the learned potential PET-OMat-S 1.0, which only proposes structures (97 atoms): 1,197 s on 8 vCPUs (AMD EPYC).", "a search for forms and paths with the learned potential PET-MAD-S 1.6, which only proposes structures (97 atoms): 3,229 s on 8 vCPUs (AMD EPYC).", "the choice of the next runs, with any further paths from the learned potential PET-OMat-S 1.0, 12 runs: 1 to 191 s each on 4 vCPUs (AMD EPYC, Intel Xeon).", "a r²SCAN single point in VASP, to screen a proposed structure, 89 runs (95 to 97 atoms): 306 to 938 s each on 16 vCPUs (AMD EPYC, Intel Xeon).", "a r²SCAN relaxation in VASP, with the guest's force constants, 9 runs (96 to 97 atoms): 1,364 to 3,626 s each on 32 vCPUs (AMD EPYC, Intel Xeon).", "a r²SCAN search for a saddle in VASP, with the guest's force constants and a descent to its ends, 11 runs (97 atoms): 1,548 to 7,862 s each on 32 vCPUs (AMD EPYC, Intel Xeon).", "a r²SCAN search for a saddle in VASP, from an elastic band, with the guest's force constants and a descent to its ends (97 atoms): 10,127 s on 32 vCPUs (AMD EPYC).", "PBEsol single points in VASP, with and without spin, 4 runs (96 to 97 atoms): 1,003 to 1,278 s each on 16 vCPUs (AMD EPYC).", "a search for single sites' forms with the learned potential PET-MAD-S 1.6, which only proposes structures, 2 runs (95 atoms): 668 to 902 s each on 4 vCPUs (AMD EPYC).", "a search for single sites' forms with the learned potential PET-OMat-S 1.0, which only proposes structures, 2 runs (95 atoms): 677 to 725 s each on 4 vCPUs (AMD EPYC).", "a r²SCAN relaxation in VASP, 2 runs (95 atoms): 833 to 887 s each on 32 vCPUs (AMD EPYC, Intel Xeon).", "a search for the guest's forms at a vacancy with the learned potential PET-OMat-S 1.0, which only proposes structures, 4 runs (96 atoms): 188 to 451 s each on 8 vCPUs (AMD EPYC).", "a search for the guest's forms at a vacancy with the learned potential PET-MAD-S 1.6, which only proposes structures, 2 runs (96 atoms): 200 to 248 s each on 8 vCPUs (Intel Xeon)."]}